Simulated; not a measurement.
{"material": "Pm-3m SmRh(110) on R32 Ga₇Te₁₀(01-12)", "family": "metals on semiconductors and insulators", "design": {"substrate": "Ga7Te10", "film": "SmRh", "fit": 1}, "method": "One abrupt interface between two stoichiometric slabs in vacuum, at 0 K, with the film strained to the substrate. Indices are on the axes of each space group's standard setting. Each crystal was relaxed beforehand in r²SCAN+rVV10 in VASP. The learned potential PET-MAD ranked its faces and endings, and with D3 chose the arrangement, and but for magnetic metals and some other magnets set the film's thinning and inner displacements and each slab's far face, which DFT holds as they are. r²SCAN+rVV10 in our DFT code (PAW, 480 eV, dipole correction) relaxed up to 6 Å on each side of the interface, and the same atoms of each slab alone, for up to three pairs of endings. The values are those of the pair with the highest work of separation less the cost of its two cuts, which is the potential's less what the bare slabs gain in DFT. Band edges are those of the unstrained bulk crystals in HSE06, plus any spin–orbit shift from r²SCAN in VASP, lined up by the atoms' potentials in each slab's middle, and followed to the interface along any field there.", "check_against_measurements": {"summary": "The barriers were compared with published measurements on 249 pairs, whatever face was measured and with a pair's two barriers related by its measured gap, and were 0.45 eV off for electrons and 0.53 for holes (root mean square), with the largest misses on wide gaps. Their differences between two substrates under one metal beat predicting none, though for electrons only narrowly without the gaps of over 5 eV, but those between two metals on one substrate didn't: they were 0.44 eV off against 0.38, though 70% of those measured at 0.2 eV or more had the right sign. The works were compared with those of 62 pairs, mostly from liquid drops on ceramics or glass and then raised by 28% (the median by which the solid metals' calculated surface energies exceed their liquids' measured surface tensions), and were 0.76 J/m² too high on average, most of all on nitrides, SiC and diamond, and their differences were worse than predicting none (1.04 against 0.54 J/m²). The dipole is unchecked. Where two metals' barriers were calculated to differ by 0.65 eV or more, the measured difference was typically a third of that, so a ranking of metals is the calculation's, and may not hold in real contacts. The 25 electron barriers that were calculated at 0.6 eV or less, with 1.5 eV or more for holes, were 0.5 eV too low on average. About a fifth of the library was added after this comparison: most of its magnets, ordered alloys and semimetals, every crystal of over 24 atoms, and those with Pr, Nd or a noble gas. Eleven electron barriers with those metals, seven of them Cr's, were then 0.77 eV off, or 0.43 without Cr on BN, which was 2.2 eV too low. Three more were stopped unfinished.", "properties": {"electron barrier": {"bar": "missed, with an error in a change of substrate of 0.63 eV, against a bar of 0.40 and 1.31 for predicting no change", "least_change_taken_as_resolved": "0.65 eV"}, "hole barrier": {"bar": "missed, with an error in a change of substrate of 0.80 eV, against a bar of 0.40 and 1.71 for predicting no change", "least_change_taken_as_resolved": "0.8 eV"}}, "failed": {"a barrier's change between two metals on one substrate": "an error of 0.44 eV, against a bar of 0.40 and 0.38 for predicting no change", "work of separation": "an error in a change of 1.04 J/m², against a bar of 0.45 and 0.54 for predicting no change"}}, "warnings": ["The 4f electrons of Sm are held in the core, as for a trivalent atom, by pslibrary's PAW files with an added f projector that was set by agreement with VASP.", "Only those faces of Ga₇Te₁₀ that have small cells were tried, so it may have one of lower energy.", "Nothing tests how far the two crystals would react in time, or whether this interface could be grown. Other faces, endings or oxygen contents can give very different values."], "caution": "Some of these results are doubtful; see the notes after them.", "substrate": {"formula": "Ga7Te10", "space_group": "R32", "lattice_lengths_A": [14.383, 14.383, 17.891], "face": "(01-12)", "cells_in_the_ending": 1, "outer_planes_before_relaxing": "Te, Ga₂Te at 0.7 Å, GaTe at 1.1 Å, Te₂ at 1.6 Å (the cut goes through a plane of Te₂, and leaves it partly filled, with Te)", "on_the_relaxed_bare_face": "each element's outermost atom lies at a depth of 0.0 Å for Te and 1.3 Å for Ga", "hse06_gap_eV": 1.49, "r2scan_rvv10_gap_without_spin_orbit_coupling_eV": 1.15, "spin_orbit_coupling_included": true, "bare_ionisation_energy_eV": 5.57, "bare_electron_affinity_eV": 4.08}, "film": {"formula": "SmRh", "space_group": "Pm-3m", "lattice_lengths_A": [3.468, 3.468, 3.468], "face": "(110)", "cells_in_the_ending": 1, "outer_planes_before_relaxing": "SmRh, SmRh at 2.5 Å", "on_the_relaxed_bare_face": "each element's outermost atom lies at a depth of 0.0 Å for Sm and 0.3 Å for Rh", "note": "The lattice lengths are the unstrained crystal's, and the bare levels the strained film's.", "bare_work_function_eV": 3.5}, "fit": "9 cells of SmRh(110) on 1 of Ga₇Te₁₀(01-12), with [2-21] along [01-1-1], in 147.0 Å² and 226 atoms; the film is strained by −1.7% and −2.2% in the plane and +2.1% along its normal", "values": {"electron_barrier_eV": 0.76, "hole_barrier_eV": 0.73, "work_of_separation_J_per_m2": 1.84, "shortest_distance_across_A": 2.4, "interface_dipole_eV": -1.34}, "standard_errors": {"electron_barrier_eV": 0.07, "hole_barrier_eV": 0.07, "interface_dipole_eV": 0.07}, "definitions": {"electron_barrier_eV": "The substrate's conduction edge less the Fermi level.", "hole_barrier_eV": "The Fermi level less the substrate's valence edge.", "work_of_separation_J_per_m2": "The energy to part the interface into two relaxed slabs, with the film still strained.", "shortest_distance_across_A": "The shortest distance between an atom of the substrate and one of the film.", "interface_dipole_eV": "How far joining raises the film's levels against the substrate's, from where a common vacuum level puts them.", "standard_errors": "Rough allowances for tied endings, a field in a slab, charge in r²SCAN's bands or a semimetal's gap on the k-mesh. They aren't statistical, and leave out the method's own error."}, "search": ["the learned potential PET-MAD, with D3's dispersion, relaxed 32 placings, and has a work of separation of 1.94 J/m² for this one", "Ga₇Te₁₀ ends, before relaxing and in one cell of its face, in Te, Ga₂Te at 0.7 Å, GaTe at 1.1 Å, Te₂ at 1.6 Å (the cut goes through a plane of Te₂, and leaves it partly filled, with Te)", "SmRh ends, before relaxing and in one cell of its face, in SmRh, SmRh at 2.5 Å", "the potential has no spin, and was given Y in place of Sm"], "other_endings": [], "bonding": "shortest distance across 2.40 Å (Rh–Ga, the film's atom first); contacts within 1.17 times their covalent radii and 0.7 Å of both atoms' shortest: Rh–Ga 4.1 per nm² at 2.40–2.68 Å, Rh–Te 4.8 per nm² at 2.57–2.92 Å, Sm–Te 9.5 per nm² at 2.97–3.35 Å, Sm–Ga 2.0 per nm² at 3.02–3.14 Å", "structure": {"cell_A": [[10.224, 0.0, 0.0], [0.0, 14.383, 0.0], [0.0, 0.0, 53.76]], "symbols": "Te Ga Ga Te Ga Te Te Te Te Ga Te Te Te Ga Te Ga Ga Ga Ga Te Ga Te Te Te Ga Te Te Te Te Ga Te Ga Ga Te Te Ga Ga Te Ga Te Te Te Te Ga Te Te Te Ga Te Ga Ga Ga Ga Te Ga Te Te Te Ga Te Te Te Te Ga Te Ga Ga Te Te Ga Ga Te Ga Te Te Te Te Ga Te Te Te Ga Te Ga Ga Ga Ga Te Ga Te Te Te Ga Te Te Te Te Ga Te Ga Ga Te Te Ga Ga Te Ga Te Te Te Te Ga Te Te Te Ga Te Ga Ga Ga Ga Te Ga Te Te Te Ga Te Te Te Te Ga Te Ga Ga Te Sm Rh Sm Rh Sm Rh Sm Rh Sm Rh Sm Rh Sm Rh Sm Rh Sm Rh Sm Rh Sm Rh Sm Rh Sm Rh Sm Rh Sm Rh Sm Rh Sm Rh Sm Rh Sm Rh Sm Rh Sm Rh Sm Rh Sm Rh Sm Rh Sm Rh Sm Rh Sm Rh Sm Rh Sm Rh Sm Rh Sm Rh Sm Rh Sm Rh Sm Rh Sm Rh Sm Rh Sm Rh Sm Rh Sm Rh Sm Rh Sm Rh Sm Rh Sm Rh Sm Rh Sm Rh", "substrate_atoms": 136, "positions_from_the_learned_potential_A": [[0.3, 5.99, 7.1], [9.06, 10.29, 8.21], [4.65, 3.67, 7.99], [7.86, 12.61, 7.93], [9.47, 0.11, 8.78], [7.32, 8.45, 8.32], [8.71, 2.45, 8.34], [4.73, 0.68, 8.7], [1.29, 10.12, 8.59], [1.19, 7.51, 8.85], [3.77, 7.21, 9.44], [2.02, 3.57, 9.57], [4.52, 11.44, 10.07], [6.68, 1.88, 9.91], [1.13, 13.74, 10.37], [6.94, 12.2, 10.47], [2.99, 1.35, 10.56], [8.12, 8.37, 10.78], [3.73, 4.99, 10.91], [10.02, 6.6, 11.04], [4.26, 9.13, 11.2], [6.25, 4.32, 10.74], [8.83, 10.8, 11.72], [7.22, 0.08, 11.85], [9.83, 0.29, 12.39], [9.84, 2.92, 12.44], [6.19, 7.91, 12.55], [2.18, 9.57, 12.83], [3.7, 1.23, 13.06], [1.04, 7.19, 13.3], [3.05, 5.44, 13.46], [7.16, 10.14, 13.68], [1.98, 3.02, 13.69], [0.32, 13.11, 14.3], [5.43, 11.93, 14.3], [8.88, 3.02, 14.91], [3.7, 10.14, 14.92], [7.81, 5.44, 15.15], [9.82, 7.19, 15.31], [7.16, 1.23, 15.54], [8.68, 9.57, 15.77], [4.67, 7.91, 16.05], [1.01, 2.89, 16.17], [1.06, 0.24, 16.25], [3.67, 0.0, 16.75], [2.02, 10.77, 16.9], [4.48, 4.23, 17.29], [6.59, 9.16, 17.38], [0.92, 6.57, 17.55], [6.93, 4.98, 17.63], [2.8, 8.41, 17.89], [7.96, 1.22, 17.98], [3.83, 12.18, 18.24], [9.83, 13.76, 18.32], [4.17, 1.97, 18.48], [6.27, 11.42, 18.58], [8.73, 3.58, 18.97], [7.08, 7.19, 19.12], [9.69, 7.43, 19.62], [9.75, 10.08, 19.7], [6.09, 0.72, 19.82], [2.08, 2.37, 20.1], [3.6, 8.42, 20.33], [0.93, 0.0, 20.56], [2.95, 12.63, 20.72], [7.05, 2.95, 20.95], [1.88, 10.21, 20.96], [0.21, 5.92, 21.57], [5.32, 4.74, 21.57], [8.77, 10.21, 22.18], [3.6, 2.95, 22.19], [7.7, 12.63, 22.41], [9.72, 0.0, 22.57], [7.05, 8.42, 22.81], [8.57, 2.37, 23.04], [4.56, 0.72, 23.32], [0.9, 10.08, 23.44], [0.96, 7.43, 23.52], [3.57, 7.19, 24.01], [1.92, 3.58, 24.17], [4.37, 11.42, 24.56], [6.48, 1.97, 24.65], [0.82, 13.76, 24.81], [6.82, 12.18, 24.9], [2.69, 1.22, 25.16], [7.85, 8.41, 25.24], [3.72, 4.98, 25.51], [9.72, 6.57, 25.59], [4.06, 9.16, 25.75], [6.17, 4.23, 25.84], [8.62, 10.77, 26.24], [6.98, 0.0, 26.39], [9.59, 0.24, 26.88], [9.64, 2.89, 26.96], [5.98, 7.91, 27.08], [1.97, 9.57, 27.36], [3.49, 1.23, 27.59], [0.83, 7.19, 27.83], [2.84, 5.44, 27.99], [6.94, 10.14, 28.21], [1.77, 3.02, 28.22], [0.11, 13.11, 28.83], [5.22, 11.93, 28.83], [8.66, 3.02, 29.45], [3.49, 10.14, 29.46], [7.59, 5.44, 29.68], [9.61, 7.19, 29.84], [6.95, 1.23, 30.07], [8.47, 9.57, 30.3], [4.45, 7.87, 30.48], [0.79, 2.93, 30.69], [0.93, 0.28, 30.75], [3.6, 0.32, 31.25], [1.79, 10.85, 31.37], [4.14, 4.4, 31.7], [6.37, 9.09, 31.84], [0.62, 6.52, 32.16], [6.58, 5.0, 32.1], [2.46, 8.36, 32.16], [7.61, 0.96, 32.56], [3.83, 12.3, 32.35], [9.76, 13.9, 32.89], [4.07, 2.27, 33.18], [6.08, 11.27, 33.2], [8.03, 3.38, 33.62], [7.01, 7.19, 33.58], [9.56, 6.9, 34.67], [9.34, 9.88, 34.62], [6.65, 14.04, 35.0], [1.64, 3.06, 34.37], [3.31, 8.87, 34.6], [0.57, 0.74, 35.07], [2.62, 13.2, 34.65], [5.71, 2.5, 35.03], [1.65, 10.78, 35.05], [4.26, 5.74, 35.6], [2.08, 5.22, 46.66], [4.92, 4.42, 46.41], [4.35, 6.01, 44.2], [2.65, 3.62, 44.28], [2.08, 5.22, 41.81], [4.92, 4.42, 41.81], [4.34, 5.99, 39.15], [2.62, 3.61, 39.28], [1.66, 5.1, 36.79], [5.32, 3.93, 37.04], [3.21, 2.02, 46.66], [6.06, 1.22, 46.41], [5.49, 2.82, 44.2], [3.78, 0.42, 44.28], [3.22, 2.02, 41.81], [6.06, 1.22, 41.81], [5.54, 2.83, 39.46], [3.8, 0.44, 39.39], [3.25, 2.01, 36.91], [6.08, 1.18, 37.16], [7.76, 3.62, 46.66], [0.38, 2.82, 46.41], [10.03, 4.42, 44.2], [8.33, 2.02, 44.28], [7.76, 3.62, 41.81], [0.38, 2.82, 41.81], [10.03, 4.42, 39.43], [8.35, 2.05, 39.38], [8.05, 3.7, 36.77], [0.39, 2.55, 37.03], [4.35, 13.21, 46.66], [7.19, 12.41, 46.41], [6.62, 14.0, 44.2], [4.92, 11.61, 44.28], [4.35, 13.21, 41.81], [7.19, 12.41, 41.81], [6.61, 14.0, 39.52], [4.94, 11.58, 39.38], [4.39, 13.21, 37.07], [7.13, 12.47, 37.25], [8.89, 0.42, 46.66], [1.51, 14.01, 46.41], [0.94, 1.22, 44.2], [9.46, 13.21, 44.28], [8.9, 0.42, 41.81], [1.51, 14.01, 41.81], [0.97, 1.22, 39.43], [9.46, 13.2, 39.44], [8.78, 0.42, 37.13], [1.48, 13.98, 37.14], [5.49, 10.01, 46.66], [8.33, 9.21, 46.41], [7.76, 10.81, 44.2], [6.06, 8.41, 44.28], [5.49, 10.01, 41.81], [8.33, 9.21, 41.81], [7.7, 10.78, 39.43], [6.06, 8.41, 39.24], [5.62, 10.14, 36.53], [8.26, 9.32, 37.1], [10.03, 11.61, 46.66], [2.65, 10.81, 46.41], [2.08, 12.41, 44.2], [0.38, 10.01, 44.28], [10.03, 11.61, 41.81], [2.65, 10.81, 41.81], [2.09, 12.4, 39.48], [0.36, 10.03, 39.37], [9.93, 11.7, 37.06], [2.71, 10.87, 37.3], [6.62, 6.81, 46.66], [9.46, 6.01, 46.41], [8.9, 7.61, 44.2], [7.19, 5.22, 44.28], [6.62, 6.81, 41.81], [9.46, 6.02, 41.81], [8.89, 7.64, 39.43], [7.23, 5.24, 39.27], [6.78, 6.93, 36.77], [9.43, 6.2, 37.06], [0.94, 8.41, 46.66], [3.78, 7.61, 46.41], [3.22, 9.21, 44.2], [1.51, 6.82, 44.28], [0.94, 8.41, 41.81], [3.78, 7.61, 41.81], [3.27, 9.21, 39.43], [1.5, 6.8, 39.3], [0.96, 8.49, 36.93], [3.84, 7.97, 37.05]], "relaxed_positions_A": [[0.3, 5.99, 7.1], [9.06, 10.29, 8.21], [4.65, 3.67, 7.99], [7.86, 12.61, 7.93], [9.47, 0.11, 8.78], [7.32, 8.45, 8.32], [8.71, 2.45, 8.34], [4.73, 0.68, 8.7], [1.29, 10.12, 8.59], [1.19, 7.51, 8.85], [3.77, 7.21, 9.44], [2.02, 3.57, 9.57], [4.52, 11.44, 10.07], [6.68, 1.88, 9.91], [1.13, 13.74, 10.37], [6.94, 12.2, 10.47], [2.99, 1.35, 10.56], [8.12, 8.37, 10.78], [3.73, 4.99, 10.91], [10.02, 6.6, 11.04], [4.26, 9.13, 11.2], [6.25, 4.32, 10.74], [8.83, 10.8, 11.72], [7.22, 0.08, 11.85], [9.83, 0.29, 12.39], [9.84, 2.92, 12.44], [6.19, 7.91, 12.55], [2.18, 9.57, 12.83], [3.7, 1.23, 13.06], [1.04, 7.19, 13.3], [3.05, 5.44, 13.46], [7.16, 10.14, 13.68], [1.98, 3.02, 13.69], [0.32, 13.11, 14.3], [5.43, 11.93, 14.3], [8.88, 3.02, 14.91], [3.7, 10.14, 14.92], [7.81, 5.44, 15.15], [9.82, 7.19, 15.31], [7.16, 1.23, 15.54], [8.68, 9.57, 15.77], [4.67, 7.91, 16.05], [1.01, 2.89, 16.17], [1.06, 0.24, 16.25], [3.67, 0.0, 16.75], [2.02, 10.77, 16.9], [4.48, 4.23, 17.29], [6.59, 9.16, 17.38], [0.92, 6.57, 17.55], [6.93, 4.98, 17.63], [2.8, 8.41, 17.89], [7.96, 1.22, 17.98], [3.83, 12.18, 18.24], [9.83, 13.76, 18.32], [4.17, 1.97, 18.48], [6.27, 11.42, 18.58], [8.73, 3.58, 18.97], [7.08, 7.19, 19.12], [9.69, 7.43, 19.62], [9.75, 10.08, 19.7], [6.09, 0.72, 19.82], [2.08, 2.37, 20.1], [3.6, 8.42, 20.33], [0.93, 0.0, 20.56], [2.95, 12.63, 20.72], [7.05, 2.95, 20.95], [1.88, 10.21, 20.96], [0.21, 5.92, 21.57], [5.32, 4.74, 21.57], [8.77, 10.21, 22.18], [3.6, 2.95, 22.19], [7.7, 12.63, 22.41], [9.72, 0.0, 22.57], [7.05, 8.42, 22.81], [8.57, 2.37, 23.04], [4.56, 0.72, 23.32], [0.9, 10.08, 23.44], [0.96, 7.43, 23.52], [3.57, 7.19, 24.01], [1.92, 3.58, 24.17], [4.37, 11.42, 24.56], [6.48, 1.97, 24.65], [0.82, 13.76, 24.81], [6.82, 12.18, 24.9], [2.69, 1.22, 25.16], [7.85, 8.41, 25.24], [3.72, 4.98, 25.51], [9.72, 6.57, 25.59], [4.06, 9.16, 25.75], [6.17, 4.23, 25.84], [8.62, 10.77, 26.24], [6.98, 0.0, 26.39], [9.59, 0.24, 26.88], [9.64, 2.89, 26.96], [5.98, 7.91, 27.08], [1.97, 9.57, 27.36], [3.49, 1.23, 27.59], [0.83, 7.19, 27.83], [2.84, 5.44, 27.99], [6.94, 10.14, 28.21], [1.77, 3.02, 28.22], [0.11, 13.11, 28.83], [5.22, 11.93, 28.83], [8.66, 3.02, 29.45], [3.49, 10.14, 29.46], [7.59, 5.44, 29.68], [9.61, 7.19, 29.84], [6.95, 1.23, 30.07], [8.47, 9.57, 30.3], [4.41, 7.85, 30.46], [0.77, 2.94, 30.69], [0.9, 0.29, 30.76], [3.58, 0.39, 31.14], [1.8, 10.86, 31.34], [4.12, 4.39, 31.77], [6.37, 9.03, 31.79], [0.61, 6.55, 32.17], [6.58, 4.97, 32.11], [2.45, 8.38, 32.18], [7.52, 0.88, 32.61], [3.85, 12.35, 32.18], [9.76, 13.86, 32.91], [4.03, 2.23, 33.24], [6.13, 11.32, 32.95], [8.02, 3.34, 33.63], [6.99, 7.19, 33.58], [9.55, 6.99, 34.68], [9.32, 9.84, 34.78], [6.65, 13.88, 35.08], [1.56, 3.01, 34.4], [3.3, 8.94, 34.58], [0.66, 0.57, 35.12], [2.84, 13.34, 34.43], [5.74, 2.51, 35.06], [2.0, 11.07, 35.35], [4.21, 5.83, 35.78], [2.04, 5.21, 46.96], [4.88, 4.41, 46.7], [4.32, 6.0, 44.49], [2.61, 3.61, 44.58], [2.04, 5.21, 42.1], [4.88, 4.41, 42.1], [4.3, 5.98, 39.26], [2.61, 3.61, 39.45], [1.58, 5.03, 36.92], [5.39, 3.94, 37.06], [3.18, 2.01, 46.96], [6.02, 1.21, 46.7], [5.45, 2.81, 44.49], [3.75, 0.41, 44.58], [3.18, 2.01, 42.1], [6.02, 1.21, 42.1], [5.53, 2.87, 39.6], [3.77, 0.44, 39.52], [3.29, 2.0, 36.96], [6.04, 1.15, 37.14], [7.72, 3.61, 46.96], [0.34, 2.81, 46.7], [10.0, 4.41, 44.49], [8.29, 2.01, 44.58], [7.72, 3.61, 42.1], [0.34, 2.81, 42.1], [10.0, 4.41, 39.65], [8.33, 2.06, 39.55], [8.15, 3.8, 36.79], [0.38, 2.44, 37.02], [4.31, 13.2, 46.96], [7.15, 12.4, 46.7], [6.59, 13.99, 44.49], [4.88, 11.6, 44.58], [4.31, 13.2, 42.1], [7.15, 12.4, 42.1], [6.55, 14.03, 39.72], [4.89, 11.59, 39.66], [4.3, 13.12, 37.16], [7.08, 12.47, 37.42], [8.86, 0.41, 46.96], [1.47, 13.99, 46.7], [0.91, 1.21, 44.49], [9.43, 13.2, 44.58], [8.86, 0.41, 42.1], [1.47, 14.0, 42.1], [0.95, 1.22, 39.6], [9.38, 13.21, 39.63], [8.72, 0.46, 37.22], [1.47, 14.02, 37.31], [5.45, 10.0, 46.96], [8.29, 9.2, 46.7], [7.72, 10.8, 44.49], [6.02, 8.4, 44.58], [5.45, 10.0, 42.1], [8.29, 9.2, 42.1], [7.63, 10.76, 39.62], [6.1, 8.36, 39.47], [5.86, 10.27, 36.13], [8.3, 9.32, 37.25], [9.99, 11.6, 46.96], [2.61, 10.8, 46.7], [2.04, 12.4, 44.49], [0.34, 10.0, 44.58], [9.99, 11.6, 42.1], [2.61, 10.8, 42.1], [2.04, 12.39, 39.73], [0.36, 10.02, 39.56], [9.92, 11.74, 37.2], [2.88, 10.84, 37.58], [6.58, 6.8, 46.96], [9.43, 6.0, 46.7], [8.86, 7.6, 44.49], [7.15, 5.21, 44.58], [6.59, 6.8, 42.1], [9.43, 6.0, 42.1], [8.92, 7.64, 39.63], [7.22, 5.26, 39.39], [6.77, 7.02, 36.89], [9.45, 6.33, 37.08], [0.9, 8.4, 46.96], [3.75, 7.6, 46.7], [3.18, 9.2, 44.49], [1.47, 6.8, 44.58], [0.91, 8.4, 42.1], [3.75, 7.6, 42.1], [3.29, 9.14, 39.67], [1.48, 6.79, 39.48], [1.09, 8.55, 37.0], [4.11, 8.19, 37.11]], "largest_force_eV_per_A": 0.058}, "notes_on_the_results": {"known_limit": "Against measurements of liquid metals on crystals with a gap, this method's works of separation did worse than predicting no change. They are those of ideal, clean faces, and can be many times the measured ones, above all on diamond, SiC and nitrides. Where our DFT code holds a lanthanide's 4f shell in the core, it uses pslibrary's PAW files with an added f projector. That projector was set by agreement with VASP, so a repeat in VASP isn't wholly independent. ", "warnings": ["The slab of Ga₇Te₁₀ carries a field, by which its levels are put 0.43 eV lower at the interface than in its middle. The values are less sure for that.", "Alone, the slab of Ga₇Te₁₀ has states deep in its gap, as a face that isn't fully reconstructed does. Its bare levels, the dipole and the work may therefore be far from a real surface's, and so may the line-up where the crystals hardly bond.", "The joined cell has rearranged, moving an atom of Te in Ga₇Te₁₀ by 1.6 Å, and another search could end elsewhere.", "The crystals have begun to react or mix, and the values include that. These atoms have lost at least half of their shortest bonds to their own crystal, and are bonded to the other: 1 Te of Ga₇Te₁₀ (from Ga to Rh)."]}, "run_times": ["structure search with the learned potential PET-MAD and D3 (226 atoms): 490 s on 16 vCPUs (AMD EPYC).", "r²SCAN+rVV10 potentials and edges of a bulk crystal in our DFT code (34 atoms): 32 s on 16 vCPUs (Intel Xeon).", "HSE06 band edges of a bulk crystal in our DFT code (34 atoms): 57 s on 60 vCPUs (AMD EPYC).", "r²SCAN+rVV10 relaxation of a slab in our DFT code (226 atoms): 1,568 s on 60 vCPUs (AMD EPYC).", "r²SCAN+rVV10 single point of a slab in our DFT code (226 atoms): 785 s on 60 vCPUs (AMD EPYC).", "r²SCAN+rVV10 relaxation of a slab in our DFT code, 2 runs (90 to 136 atoms): 63 to 476 s each on 16 vCPUs (AMD EPYC).", "r²SCAN+rVV10 single point of a slab in our DFT code, 2 runs (90 to 136 atoms): 44 to 260 s each on 16 vCPUs (AMD EPYC).", "r²SCAN+rVV10 relaxation of a slab in our DFT code, with no result as it stopped with an error, 2 runs: 2,998 to 3,528 s each on 16 vCPUs (AMD EPYC)."]}